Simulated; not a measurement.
{"material": "P-6m2 MoP(10-10) on Pbam Bi₂Al₄O₉(100)", "family": "metals on semiconductors and insulators", "design": {"substrate": "Bi2Al4O9", "film": "MoP", "fit": 1}, "method": "One abrupt interface between two stoichiometric slabs in vacuum, at 0 K, with the film strained to the substrate. Indices are on the axes of each space group's standard setting. Each crystal was relaxed beforehand in r²SCAN+rVV10 in VASP. The learned potential PET-MAD ranked its faces and endings, and with D3 chose the arrangement, and but for magnetic metals and some other magnets set the film's thinning and inner displacements and each slab's far face, which DFT holds as they are. r²SCAN+rVV10 in our DFT code (PAW, 480 eV, dipole correction) relaxed up to 6 Å on each side of the interface, and the same atoms of each slab alone, for up to three pairs of endings. The values are those of the pair with the highest work of separation less the cost of its two cuts, which is the potential's less what the bare slabs gain in DFT. Band edges are those of the unstrained bulk crystals in HSE06, plus any spin–orbit shift from r²SCAN in VASP, lined up by the atoms' potentials in each slab's middle, and followed to the interface along any field there.", "check_against_measurements": {"summary": "The barriers were compared with published measurements on 249 pairs, whatever face was measured and with a pair's two barriers related by its measured gap, and were 0.45 eV off for electrons and 0.53 for holes (root mean square), with the largest misses on wide gaps. Their differences between two substrates under one metal beat predicting none, though for electrons only narrowly without the gaps of over 5 eV, but those between two metals on one substrate didn't: they were 0.44 eV off against 0.38, though 70% of those measured at 0.2 eV or more had the right sign. The works were compared with those of 62 pairs, mostly from liquid drops on ceramics or glass and then raised by 28% (the median by which the solid metals' calculated surface energies exceed their liquids' measured surface tensions), and were 0.76 J/m² too high on average, most of all on nitrides, SiC and diamond, and their differences were worse than predicting none (1.04 against 0.54 J/m²). The dipole is unchecked. Where two metals' barriers were calculated to differ by 0.65 eV or more, the measured difference was typically a third of that, so a ranking of metals is the calculation's, and may not hold in real contacts. The 25 electron barriers that were calculated at 0.6 eV or less, with 1.5 eV or more for holes, were 0.5 eV too low on average. About a fifth of the library was added after this comparison: most of its magnets, ordered alloys and semimetals, every crystal of over 24 atoms, and those with Pr, Nd or a noble gas. Eleven electron barriers with those metals, seven of them Cr's, were then 0.77 eV off, or 0.43 without Cr on BN, which was 2.2 eV too low. Three more were stopped unfinished.", "properties": {"electron barrier": {"bar": "missed, with an error in a change of substrate of 0.63 eV, against a bar of 0.40 and 1.31 for predicting no change", "least_change_taken_as_resolved": "0.65 eV"}, "hole barrier": {"bar": "missed, with an error in a change of substrate of 0.80 eV, against a bar of 0.40 and 1.71 for predicting no change", "least_change_taken_as_resolved": "0.8 eV"}}, "failed": {"a barrier's change between two metals on one substrate": "an error of 0.44 eV, against a bar of 0.40 and 0.38 for predicting no change", "work of separation": "an error in a change of 1.04 J/m², against a bar of 0.45 and 0.54 for predicting no change"}}, "known_limit": "Against measurements of liquid metals on crystals with a gap, this method's works of separation did worse than predicting no change. They are those of ideal, clean faces, and can be many times the measured ones, above all on diamond, SiC and nitrides.", "warnings": ["Only those faces of Bi₂Al₄O₉ that have small cells were tried, so it may have one of lower energy.", "Nothing tests how far the two crystals would react in time, or whether this interface could be grown. Other faces, endings or oxygen contents can give very different values."], "substrate": {"formula": "Bi2Al4O9", "space_group": "Pbam", "lattice_lengths_A": [7.695, 8.102, 5.677], "face": "(100)", "cells_in_the_ending": 1, "outer_planes_before_relaxing": "Bi, AlO₄ at 1.5 Å, Al₂O at 2.6 Å", "on_the_relaxed_bare_face": "each element's outermost atom lies at a depth of 0.0 Å for Bi, 1.2 Å for O and 2.1 Å for Al", "hse06_gap_eV": 3.86, "r2scan_rvv10_gap_without_spin_orbit_coupling_eV": 3.17, "spin_orbit_coupling_included": true, "bare_ionisation_energy_eV": 5.77, "bare_electron_affinity_eV": 1.91}, "film": {"formula": "MoP", "space_group": "P-6m2", "lattice_lengths_A": [3.229, 3.229, 3.18], "face": "(10-10)", "cells_in_the_ending": 1, "outer_planes_before_relaxing": "P, Mo at 0.9 Å, P at 2.8 Å", "on_the_relaxed_bare_face": "each element's outermost atom lies at a depth of 0.0 Å for P and 1.0 Å for Mo", "note": "The lattice lengths are the unstrained crystal's, and the bare levels the strained film's.", "bare_work_function_eV": 5.41}, "fit": "9 cells of MoP(10-10) on 2 of Bi₂Al₄O₉(100), with [1-219] along [01-1], in 92.0 Å² and 240 atoms; the film is strained by +2.1% and −2.6% in the plane and +0.6% along its normal", "values": {"electron_barrier_eV": 2.84, "hole_barrier_eV": 1.02, "work_of_separation_J_per_m2": 0.22, "shortest_distance_across_A": 3.25, "interface_dipole_eV": 0.66}, "standard_errors": {}, "definitions": {"electron_barrier_eV": "The substrate's conduction edge less the Fermi level.", "hole_barrier_eV": "The Fermi level less the substrate's valence edge.", "work_of_separation_J_per_m2": "The energy to part the interface into two relaxed slabs, with the film still strained.", "shortest_distance_across_A": "The shortest distance between an atom of the substrate and one of the film.", "interface_dipole_eV": "How far joining raises the film's levels against the substrate's, from where a common vacuum level puts them."}, "search": ["the learned potential PET-MAD, with D3's dispersion, relaxed 32 placings, and has a work of separation of 0.37 J/m² for this one", "Bi₂Al₄O₉ ends, before relaxing and in one cell of its face, in Bi, AlO₄ at 1.5 Å, Al₂O at 2.6 Å", "MoP ends, before relaxing and in one cell of its face, in P, Mo at 0.9 Å, P at 2.8 Å"], "other_endings": [], "bonding": "shortest distance across 3.25 Å (P–Bi, the film's atom first); contacts within 1.17 times their covalent radii and 0.7 Å of both atoms' shortest: none", "structure": {"cell_A": [[5.677, 8.102, 0.0], [-5.677, 8.102, 0.0], [0.0, 0.0, 50.4]], "symbols": "Bi Al O O O O Al Al O O O O O Al Bi Bi Al O O O O Al Al O O O O O Al Bi Bi Al O O O O Al Al O O O O O Al Bi Bi Al O O O O Al Al O O O O O Al Bi Bi Al O O O O Al Al O O O O O Al Bi Bi Al O O O O Al Al O O O O O Al Bi Bi Al O O O O Al Al O O O O O Al Bi Bi Al O O O O Al Al O O O O O Al Bi Bi Al O O O O Al Al O O O O O Al Bi Bi Al O O O O Al Al O O O O O Al Bi Mo P Mo P Mo P Mo P Mo P Mo P Mo P Mo P Mo P Mo P Mo P Mo P Mo P Mo P Mo P Mo P Mo P Mo P Mo P Mo P Mo P Mo P Mo P Mo P Mo P Mo P Mo P Mo P Mo P Mo P Mo P Mo P Mo P Mo P Mo P Mo P Mo P Mo P Mo P Mo P Mo P Mo P Mo P Mo P Mo P", "substrate_atoms": 150, "positions_from_the_learned_potential_A": [[0.0, 1.06, 7.63], [-2.84, 10.36, 9.73], [0.0, 7.5, 8.84], [2.84, 7.45, 9.04], [-4.31, 9.89, 8.95], [-1.37, 9.88, 8.96], [-1.44, 7.83, 10.0], [-4.24, 7.83, 10.01], [-2.84, 11.94, 10.35], [4.23, 6.4, 11.15], [1.45, 6.4, 11.15], [-2.84, 9.05, 11.05], [-0.0, 0.48, 11.08], [2.84, 5.3, 11.27], [-0.0, 2.69, 11.4], [-0.0, 6.75, 12.67], [-2.84, 9.42, 12.82], [0.0, 4.59, 12.86], [2.84, 4.76, 12.94], [-1.41, 10.46, 13.0], [1.41, 2.36, 13.0], [1.48, 4.05, 13.96], [-1.48, 12.15, 13.96], [-2.84, 8.1, 13.96], [1.42, 5.72, 14.94], [-1.42, 13.82, 14.94], [-2.84, 11.45, 15.02], [0.0, 3.5, 15.06], [2.84, 6.79, 15.11], [-0.0, 1.34, 15.25], [-0.0, 5.39, 16.53], [-2.84, 10.84, 16.67], [0.0, 7.55, 16.71], [2.84, 7.4, 16.75], [-4.26, 9.77, 16.84], [-1.42, 9.77, 16.84], [-1.48, 8.1, 17.81], [-4.2, 8.1, 17.81], [2.84, 4.05, 17.81], [4.26, 6.43, 18.78], [1.42, 6.43, 18.78], [-2.84, 8.81, 18.87], [0.0, 0.55, 18.91], [2.84, 5.36, 18.96], [-0.0, 2.71, 19.1], [-0.0, 6.76, 20.37], [-2.84, 9.41, 20.51], [-0.0, 4.61, 20.56], [2.84, 4.76, 20.6], [-1.42, 10.48, 20.68], [1.42, 2.38, 20.68], [1.48, 4.05, 21.66], [-1.48, 12.15, 21.66], [-2.84, 8.1, 21.66], [1.41, 5.75, 22.61], [-1.4, 13.85, 22.6], [-2.84, 11.44, 22.68], [0.0, 3.51, 22.75], [2.84, 6.78, 22.8], [-0.0, 1.34, 23.0], [-0.0, 5.42, 24.23], [-2.84, 10.9, 24.35], [-0.02, 7.63, 24.51], [2.86, 7.16, 24.55], [-4.23, 9.8, 24.51], [-1.45, 9.81, 24.48], [-1.45, 8.36, 25.62], [-4.26, 8.36, 25.68], [2.86, 4.27, 25.26], [4.3, 6.42, 26.61], [1.37, 6.42, 26.53], [-2.83, 8.76, 26.6], [-0.01, 0.63, 26.82], [2.85, 5.86, 25.86], [-0.03, 7.0, 27.98], [0.0, 9.17, 7.63], [2.84, 10.36, 9.73], [0.0, 15.6, 8.84], [-2.84, 7.45, 9.04], [1.37, 9.89, 8.95], [4.3, 9.88, 8.96], [4.24, 7.83, 10.0], [1.44, 7.83, 10.01], [2.84, 11.94, 10.35], [-1.45, 6.4, 11.15], [-4.23, 6.4, 11.15], [2.83, 9.05, 11.05], [-0.0, 8.58, 11.08], [-2.84, 5.3, 11.27], [-0.0, 10.79, 11.4], [-0.0, 14.85, 12.67], [2.84, 9.42, 12.82], [0.0, 12.69, 12.86], [-2.84, 4.76, 12.94], [-1.41, 2.36, 13.0], [1.41, 10.46, 13.0], [1.48, 12.15, 13.96], [-1.48, 4.05, 13.96], [2.84, 8.1, 13.96], [1.42, 13.82, 14.94], [-1.42, 5.72, 14.94], [2.84, 11.45, 15.02], [0.0, 11.6, 15.06], [-2.84, 6.79, 15.11], [-0.0, 9.44, 15.25], [-0.0, 13.49, 16.53], [2.84, 10.84, 16.67], [0.0, 15.65, 16.71], [-2.84, 7.4, 16.75], [1.42, 9.77, 16.84], [4.26, 9.77, 16.84], [4.2, 8.1, 17.81], [1.48, 8.1, 17.81], [-2.84, 4.05, 17.81], [-1.42, 6.43, 18.78], [-4.26, 6.43, 18.78], [2.84, 8.81, 18.87], [-0.0, 8.66, 18.91], [-2.84, 5.36, 18.96], [-0.0, 10.82, 19.1], [-0.0, 14.87, 20.37], [2.84, 9.41, 20.51], [-0.0, 12.71, 20.56], [-2.84, 4.76, 20.6], [-1.42, 2.38, 20.68], [1.42, 10.48, 20.68], [1.48, 12.15, 21.66], [-1.48, 4.05, 21.66], [2.84, 8.1, 21.66], [1.41, 13.86, 22.61], [-1.4, 5.75, 22.6], [2.84, 11.43, 22.67], [0.0, 11.61, 22.75], [-2.83, 6.78, 22.8], [-0.01, 9.44, 22.97], [0.0, 13.53, 24.23], [2.82, 10.88, 24.35], [0.0, 15.75, 24.54], [-2.81, 7.16, 24.56], [1.44, 9.77, 24.47], [4.23, 9.81, 24.5], [4.24, 8.36, 25.66], [1.42, 8.33, 25.64], [-2.93, 4.26, 25.24], [-1.36, 6.27, 26.6], [-4.33, 6.42, 26.57], [2.82, 8.81, 26.57], [-0.02, 8.69, 26.77], [-2.86, 5.84, 25.87], [0.0, 15.14, 28.03], [0.77, 3.41, 42.77], [-1.44, 3.86, 42.07], [-0.18, 4.76, 40.15], [-2.39, 5.21, 39.22], [0.77, 3.41, 37.34], [-1.44, 3.86, 36.41], [-0.18, 4.76, 34.54], [-2.39, 5.21, 33.61], [-1.12, 6.11, 31.79], [-1.44, 3.88, 30.75], [-3.01, 8.81, 42.77], [0.46, 1.16, 42.07], [-3.96, 10.16, 40.15], [-0.49, 2.51, 39.22], [-3.02, 8.81, 37.34], [0.45, 1.16, 36.41], [-3.96, 10.16, 34.54], [-0.49, 2.51, 33.6], [0.77, 3.41, 31.76], [0.44, 1.15, 30.74], [-1.12, 6.11, 42.77], [-3.33, 6.56, 42.07], [-2.07, 7.46, 40.15], [-4.28, 7.91, 39.22], [-1.12, 6.11, 37.34], [-3.33, 6.56, 36.41], [-2.07, 7.46, 34.55], [-4.27, 7.91, 33.62], [-3.03, 8.81, 31.77], [-3.33, 6.57, 30.74], [3.93, 9.71, 42.77], [1.72, 10.16, 42.07], [2.98, 11.06, 40.15], [0.77, 11.51, 39.22], [3.92, 9.71, 37.34], [1.71, 10.16, 36.41], [2.98, 11.06, 34.54], [0.77, 11.51, 33.61], [2.03, 12.41, 31.77], [1.71, 10.15, 30.78], [0.14, 15.11, 42.77], [3.61, 7.46, 42.07], [4.87, 8.36, 40.15], [2.66, 8.81, 39.22], [0.14, 15.11, 37.34], [3.61, 7.46, 36.41], [4.87, 8.36, 34.55], [2.66, 8.81, 33.61], [3.92, 9.71, 31.77], [3.6, 7.46, 30.75], [2.03, 12.41, 42.77], [-0.17, 12.86, 42.07], [1.08, 13.76, 40.15], [-1.12, 14.21, 39.22], [2.03, 12.41, 37.34], [-0.18, 12.86, 36.41], [1.08, 13.76, 34.55], [-1.13, 14.21, 33.62], [0.14, 15.11, 31.81], [-0.17, 12.88, 30.76], [3.29, 5.21, 42.77], [1.09, 5.66, 42.07], [2.35, 6.56, 40.15], [0.14, 7.01, 39.22], [3.29, 5.21, 37.34], [1.08, 5.66, 36.41], [2.34, 6.56, 34.55], [0.14, 7.01, 33.62], [1.39, 7.91, 31.79], [1.08, 5.67, 30.75], [-0.49, 10.61, 42.77], [-2.7, 11.06, 42.07], [-1.44, 11.96, 40.15], [2.03, 4.31, 39.22], [-0.49, 10.61, 37.34], [-2.7, 11.06, 36.41], [-1.44, 11.96, 34.54], [2.03, 4.31, 33.6], [3.3, 5.21, 31.77], [-2.7, 11.06, 30.76], [1.4, 7.91, 42.77], [-0.81, 8.36, 42.07], [0.45, 9.26, 40.15], [-1.76, 9.71, 39.22], [1.4, 7.91, 37.34], [-0.81, 8.36, 36.41], [0.45, 9.26, 34.54], [-1.76, 9.71, 33.61], [-0.49, 10.62, 31.77], [-0.82, 8.35, 30.75]], "relaxed_positions_A": [[0.0, 1.06, 7.63], [-2.84, 10.36, 9.73], [0.0, 7.5, 8.84], [2.84, 7.45, 9.04], [-4.31, 9.89, 8.95], [-1.37, 9.88, 8.96], [-1.44, 7.83, 10.0], [-4.24, 7.83, 10.01], [-2.84, 11.94, 10.35], [4.23, 6.4, 11.15], [1.45, 6.4, 11.15], [-2.84, 9.05, 11.05], [-0.0, 0.48, 11.08], [2.84, 5.3, 11.27], [-0.0, 2.69, 11.4], [-0.0, 6.75, 12.67], [-2.84, 9.42, 12.82], [0.0, 4.59, 12.86], [2.84, 4.76, 12.94], [-1.41, 10.46, 13.0], [1.41, 2.36, 13.0], [1.48, 4.05, 13.96], [-1.48, 12.15, 13.96], [-2.84, 8.1, 13.96], [1.42, 5.72, 14.94], [-1.42, 13.82, 14.94], [-2.84, 11.45, 15.02], [0.0, 3.5, 15.06], [2.84, 6.79, 15.11], [0.0, 1.34, 15.25], [0.0, 5.39, 16.53], [-2.84, 10.84, 16.67], [0.0, 7.55, 16.71], [2.84, 7.4, 16.75], [-4.26, 9.77, 16.84], [-1.42, 9.77, 16.84], [-1.48, 8.1, 17.81], [-4.2, 8.1, 17.81], [2.84, 4.05, 17.81], [4.26, 6.43, 18.78], [1.42, 6.43, 18.78], [-2.84, 8.81, 18.87], [0.0, 0.55, 18.91], [2.84, 5.36, 18.96], [0.0, 2.71, 19.1], [0.0, 6.76, 20.37], [-2.84, 9.41, 20.51], [0.0, 4.61, 20.56], [2.84, 4.76, 20.6], [-1.42, 10.48, 20.68], [1.42, 2.38, 20.68], [1.48, 4.05, 21.66], [-1.48, 12.15, 21.66], [-2.84, 8.1, 21.66], [1.41, 5.75, 22.62], [-1.4, 13.85, 22.62], [-2.84, 11.45, 22.69], [0.0, 3.51, 22.77], [2.84, 6.78, 22.79], [-0.0, 1.35, 22.97], [0.0, 5.41, 24.21], [-2.84, 10.9, 24.35], [-0.01, 7.62, 24.51], [2.85, 7.16, 24.56], [-4.22, 9.79, 24.49], [-1.46, 9.79, 24.48], [-1.43, 8.33, 25.61], [-4.26, 8.33, 25.63], [2.85, 4.25, 25.29], [4.29, 6.44, 26.62], [1.38, 6.44, 26.58], [-2.84, 8.77, 26.58], [-0.0, 0.63, 26.79], [2.85, 5.84, 25.88], [-0.02, 7.03, 27.99], [0.0, 9.17, 7.63], [2.84, 10.36, 9.73], [0.0, 15.6, 8.84], [-2.84, 7.45, 9.04], [1.37, 9.89, 8.95], [4.3, 9.88, 8.96], [4.24, 7.83, 10.0], [1.44, 7.83, 10.01], [2.84, 11.94, 10.35], [-1.45, 6.4, 11.15], [-4.23, 6.4, 11.15], [2.83, 9.05, 11.05], [-0.0, 8.58, 11.08], [-2.84, 5.3, 11.27], [-0.0, 10.79, 11.4], [-0.0, 14.85, 12.67], [2.84, 9.42, 12.82], [0.0, 12.69, 12.86], [-2.84, 4.76, 12.94], [-1.41, 2.36, 13.0], [1.41, 10.46, 13.0], [1.48, 12.15, 13.96], [-1.48, 4.05, 13.96], [2.84, 8.1, 13.96], [1.42, 13.82, 14.94], [-1.42, 5.72, 14.94], [2.84, 11.45, 15.02], [0.0, 11.6, 15.06], [-2.84, 6.79, 15.11], [0.0, 9.44, 15.25], [0.0, 13.49, 16.53], [2.84, 10.84, 16.67], [0.0, 15.65, 16.71], [-2.84, 7.4, 16.75], [1.42, 9.77, 16.84], [4.26, 9.77, 16.84], [4.2, 8.1, 17.81], [1.48, 8.1, 17.81], [-2.84, 4.05, 17.81], [-1.42, 6.43, 18.78], [-4.26, 6.43, 18.78], [2.84, 8.81, 18.87], [0.0, 8.66, 18.91], [-2.84, 5.36, 18.96], [0.0, 10.82, 19.1], [0.0, 14.87, 20.37], [2.84, 9.41, 20.51], [0.0, 12.71, 20.56], [-2.84, 4.76, 20.6], [-1.42, 2.38, 20.68], [1.42, 10.48, 20.68], [1.48, 12.15, 21.66], [-1.48, 4.05, 21.66], [2.84, 8.1, 21.66], [1.4, 13.85, 22.62], [-1.41, 5.74, 22.62], [2.84, 11.45, 22.68], [0.0, 11.61, 22.77], [-2.84, 6.78, 22.79], [-0.0, 9.45, 22.96], [-0.0, 13.51, 24.21], [2.83, 10.89, 24.35], [-0.01, 15.73, 24.52], [-2.84, 7.16, 24.55], [1.45, 9.77, 24.48], [4.22, 9.79, 24.49], [4.25, 8.34, 25.63], [1.42, 8.32, 25.63], [-2.88, 4.25, 25.28], [-1.38, 6.4, 26.57], [-4.3, 6.44, 26.59], [2.83, 8.8, 26.57], [-0.01, 8.71, 26.78], [-2.86, 5.84, 25.86], [0.0, 15.17, 28.01], [0.78, 3.42, 42.86], [-1.43, 3.86, 42.15], [-0.17, 4.77, 40.24], [-2.38, 5.22, 39.31], [0.77, 3.42, 37.43], [-1.43, 3.87, 36.5], [-0.17, 4.77, 34.62], [-2.38, 5.22, 33.7], [-1.12, 6.11, 31.88], [-1.43, 3.88, 30.81], [-3.01, 8.82, 42.86], [0.46, 1.16, 42.15], [-3.96, 10.17, 40.24], [-0.49, 2.52, 39.31], [-3.01, 8.82, 37.43], [0.46, 1.17, 36.5], [-3.96, 10.17, 34.62], [-0.49, 2.52, 33.69], [0.78, 3.41, 31.85], [0.45, 1.16, 30.81], [-1.12, 6.12, 42.86], [-3.32, 6.57, 42.15], [-2.06, 7.47, 40.24], [-4.27, 7.92, 39.31], [-1.12, 6.12, 37.43], [-3.33, 6.57, 36.5], [-2.07, 7.47, 34.62], [-4.27, 7.92, 33.71], [-3.02, 8.82, 31.86], [-3.33, 6.57, 30.81], [3.93, 9.72, 42.86], [1.72, 10.17, 42.15], [2.98, 11.07, 40.24], [0.77, 11.52, 39.31], [3.93, 9.72, 37.43], [1.72, 10.17, 36.5], [2.98, 11.07, 34.62], [0.77, 11.52, 33.7], [2.03, 12.42, 31.85], [1.72, 10.17, 30.8], [0.15, 15.12, 42.86], [3.61, 7.47, 42.15], [4.87, 8.37, 40.24], [2.66, 8.82, 39.31], [0.14, 15.12, 37.43], [3.61, 7.47, 36.5], [4.87, 8.37, 34.62], [2.67, 8.82, 33.7], [3.92, 9.72, 31.85], [3.61, 7.47, 30.81], [2.04, 12.42, 42.86], [-0.17, 12.87, 42.15], [1.09, 13.77, 40.24], [-1.12, 14.22, 39.31], [2.03, 12.42, 37.43], [-0.17, 12.87, 36.5], [1.09, 13.77, 34.62], [-1.12, 14.22, 33.71], [0.15, 15.12, 31.88], [-0.17, 12.88, 30.81], [3.3, 5.22, 42.86], [1.09, 5.67, 42.15], [2.35, 6.57, 40.24], [0.14, 7.02, 39.31], [3.3, 5.22, 37.43], [1.09, 5.67, 36.5], [2.35, 6.57, 34.62], [0.14, 7.02, 33.71], [1.4, 7.92, 31.87], [1.09, 5.68, 30.84], [-0.49, 10.62, 42.86], [-2.69, 11.07, 42.15], [-1.43, 11.97, 40.24], [2.03, 4.32, 39.31], [-0.49, 10.62, 37.43], [-2.7, 11.07, 36.5], [-1.43, 11.97, 34.62], [2.03, 4.32, 33.7], [3.31, 5.21, 31.86], [-2.7, 11.07, 30.81], [1.41, 7.92, 42.86], [-0.8, 8.37, 42.15], [0.46, 9.27, 40.24], [-1.75, 9.72, 39.31], [1.4, 7.92, 37.43], [-0.8, 8.37, 36.5], [0.46, 9.27, 34.62], [-1.75, 9.72, 33.7], [-0.49, 10.62, 31.86], [-0.81, 8.37, 30.85]], "largest_force_eV_per_A": 0.048}, "run_times": ["structure search with the learned potential PET-MAD and D3 (240 atoms): 737 s on 16 vCPUs (AMD EPYC).", "r²SCAN+rVV10 potentials and edges of a bulk crystal in our DFT code (30 atoms): 7 s on 16 vCPUs (AMD EPYC).", "HSE06 band edges of a bulk crystal in our DFT code (30 atoms): 16 s on 60 vCPUs (AMD EPYC).", "r²SCAN+rVV10 relaxation of a slab in our DFT code, 3 runs (90 to 240 atoms): 112 to 1,109 s each on 16 vCPUs (AMD EPYC).", "r²SCAN+rVV10 single point of a slab in our DFT code (240 atoms): 513 s on 60 vCPUs (Intel Xeon).", "r²SCAN+rVV10 single point of a slab in our DFT code, 2 runs (90 to 150 atoms): 78 to 231 s each on 16 vCPUs (AMD EPYC, Intel Xeon)."]}